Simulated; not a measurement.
{"material": "P6₃22 Ni₃N(10-11) on P6₃/mmc MoSe₂(0001)", "family": "metals on semiconductors and insulators", "design": {"substrate": "MoSe2", "film": "Ni3N", "fit": 1}, "method": "One abrupt interface between two stoichiometric slabs in vacuum, at 0 K, with the film strained to the substrate. Indices are on the axes of each space group's standard setting. Each crystal was relaxed beforehand in r²SCAN+rVV10 in VASP. The learned potential PET-MAD ranked its faces and endings, and with D3 chose the arrangement, and but for magnetic metals and some other magnets set the film's thinning and inner displacements and each slab's far face, which DFT holds as they are. r²SCAN+rVV10 in our DFT code (PAW, 480 eV, dipole correction) relaxed up to 6 Å on each side of the interface, and the same atoms of each slab alone, for up to three pairs of endings. The values are those of the pair with the highest work of separation less the cost of its two cuts, which is the potential's less what the bare slabs gain in DFT. Band edges are those of the unstrained bulk crystals in HSE06, plus any spin–orbit shift from r²SCAN in VASP, lined up by the atoms' potentials in each slab's middle, and followed to the interface along any field there.", "check_against_measurements": {"summary": "The barriers were compared with published measurements on 249 pairs, whatever face was measured and with a pair's two barriers related by its measured gap, and were 0.45 eV off for electrons and 0.53 for holes (root mean square), with the largest misses on wide gaps. Their differences between two substrates under one metal beat predicting none, though for electrons only narrowly without the gaps of over 5 eV, but those between two metals on one substrate didn't: they were 0.44 eV off against 0.38, though 70% of those measured at 0.2 eV or more had the right sign. The works were compared with those of 62 pairs, mostly from liquid drops on ceramics or glass and then raised by 28% (the median by which the solid metals' calculated surface energies exceed their liquids' measured surface tensions), and were 0.76 J/m² too high on average, most of all on nitrides, SiC and diamond, and their differences were worse than predicting none (1.04 against 0.54 J/m²). The dipole is unchecked. Where two metals' barriers were calculated to differ by 0.65 eV or more, the measured difference was typically a third of that, so a ranking of metals is the calculation's, and may not hold in real contacts. The 25 electron barriers that were calculated at 0.6 eV or less, with 1.5 eV or more for holes, were 0.5 eV too low on average. About a fifth of the library was added after this comparison: most of its magnets, ordered alloys and semimetals, every crystal of over 24 atoms, and those with Pr, Nd or a noble gas. Eleven electron barriers with those metals, seven of them Cr's, were then 0.77 eV off, or 0.43 without Cr on BN, which was 2.2 eV too low. Three more were stopped unfinished.", "properties": {"electron barrier": {"bar": "missed, with an error in a change of substrate of 0.63 eV, against a bar of 0.40 and 1.31 for predicting no change", "least_change_taken_as_resolved": "0.65 eV"}, "hole barrier": {"bar": "missed, with an error in a change of substrate of 0.80 eV, against a bar of 0.40 and 1.71 for predicting no change", "least_change_taken_as_resolved": "0.8 eV"}}, "failed": {"a barrier's change between two metals on one substrate": "an error of 0.44 eV, against a bar of 0.40 and 0.38 for predicting no change", "work of separation": "an error in a change of 1.04 J/m², against a bar of 0.45 and 0.54 for predicting no change"}}, "known_limit": "Against measurements of liquid metals on crystals with a gap, this method's works of separation did worse than predicting no change. They are those of ideal, clean faces, and can be many times the measured ones, above all on diamond, SiC and nitrides.", "warnings": ["Nothing tests how far the two crystals would react in time, or whether this interface could be grown. Other faces, endings or oxygen contents can give very different values."], "substrate": {"formula": "MoSe2", "space_group": "P6_3/mmc", "lattice_lengths_A": [3.31, 3.31, 13.126], "face": "(0001)", "cells_in_the_ending": 1, "outer_planes_before_relaxing": "Se, Mo at 1.7 Å", "on_the_relaxed_bare_face": "each element's outermost atom lies at a depth of 0.0 Å for Se and 1.7 Å for Mo", "hse06_gap_eV": 1.4, "r2scan_rvv10_gap_without_spin_orbit_coupling_eV": 1.0, "spin_orbit_coupling_included": true, "bare_ionisation_energy_eV": 5.4, "bare_electron_affinity_eV": 4.0}, "film": {"formula": "Ni3N", "space_group": "P6_322", "lattice_lengths_A": [4.57, 4.57, 4.228], "face": "(10-11)", "cells_in_the_ending": 1, "outer_planes_before_relaxing": "Ni, Ni at 0.5 Å, Ni at 1.0 Å, NiN at 1.6 Å", "on_the_relaxed_bare_face": "each element's outermost atom lies at a depth of 0.0 Å for Ni and 1.4 Å for N", "note": "The lattice lengths are the unstrained crystal's, and the bare levels the strained film's.", "bare_work_function_eV": 4.48}, "fit": "3 cells of Ni₃N(10-11) on 8 of MoSe₂(0001), with [01-1-1] along [5-4-10], in 75.9 Å² and 192 atoms; the film is strained by −1.0% and −3.4% in the plane and +2.4% along its normal", "values": {"electron_barrier_eV": 0.53, "hole_barrier_eV": 0.88, "work_of_separation_J_per_m2": 1.53, "shortest_distance_across_A": 2.15, "interface_dipole_eV": -0.04}, "standard_errors": {}, "definitions": {"electron_barrier_eV": "The substrate's conduction edge less the Fermi level.", "hole_barrier_eV": "The Fermi level less the substrate's valence edge.", "work_of_separation_J_per_m2": "The energy to part the interface into two relaxed slabs, with the film still strained.", "shortest_distance_across_A": "The shortest distance between an atom of the substrate and one of the film.", "interface_dipole_eV": "How far joining raises the film's levels against the substrate's, from where a common vacuum level puts them."}, "search": ["the learned potential PET-MAD, with D3's dispersion, relaxed 48 placings of 3 pairs of endings, and has a work of separation of 1.68 J/m² for this one", "MoSe₂ ends, before relaxing and in one cell of its face, in Se, Mo at 1.7 Å", "Ni₃N ends, before relaxing and in one cell of its face, in Ni, Ni at 0.5 Å, Ni at 1.0 Å, NiN at 1.6 Å", "Ni₃N is chiral, and the search may have laid it in either hand"], "other_endings": ["in the same DFT with Ni₃N ending in Ni, Ni at 0.5 Å, NiN at 1.1 Å, NiN at 1.6 Å, which ranks 0.09 J/m² behind: electron barrier 0.56 eV, hole barrier 0.85 eV, dipole −0.10 eV and work of separation 1.33 J/m², with a bare work function of 4.46 eV for Ni₃N and Ni–Se nearest across (its joined cell's furthest atom, of Ni, moved 0.29 Å)", "in the same DFT with Ni₃N ending in Ni, NiN at 0.6 Å, NiN at 1.1 Å, Ni at 1.4 Å, which ranks 0.37 J/m² behind: electron barrier 0.60 eV, hole barrier 0.80 eV, dipole −0.01 eV and work of separation 1.06 J/m², with a bare work function of 4.59 eV for Ni₃N and Ni–Se nearest across (its joined cell's furthest atom, of Ni, moved 0.27 Å)"], "bonding": "shortest distance across 2.15 Å (Ni–Se, the film's atom first); contacts within 1.17 times their covalent radii and 0.7 Å of both atoms' shortest: Ni–Se 14.5 per nm² at 2.15–2.70 Å, Ni–Mo 1.3 per nm² at 3.03 Å", "structure": {"cell_A": [[-1.655, 8.6, 0.0], [-8.275, -2.867, 0.0], [0.0, 0.0, 50.4]], "symbols": "Se Mo Se Se Mo Se Se Mo Se Se Mo Se Se Mo Se Se Mo Se Se Mo Se Se Mo Se Se Mo Se Se Mo Se Se Mo Se Se Mo Se Se Mo Se Se Mo Se Se Mo Se Se Mo Se Se Mo Se Se Mo Se Se Mo Se Se Mo Se Se Mo Se Se Mo Se Se Mo Se Se Mo Se Se Mo Se Se Mo Se Se Mo Se Se Mo Se Se Mo Se Se Mo Se Se Mo Se Se Mo Se Ni N Ni N Ni Ni Ni Ni Ni N Ni N Ni Ni Ni Ni Ni N Ni N Ni Ni Ni Ni Ni N Ni N Ni Ni Ni Ni Ni N Ni N Ni Ni Ni Ni Ni N Ni N Ni Ni Ni Ni Ni N Ni N Ni Ni Ni Ni Ni N Ni N Ni Ni Ni Ni Ni N Ni N Ni Ni Ni Ni Ni N Ni N Ni Ni Ni Ni Ni N Ni N Ni Ni Ni Ni Ni N Ni N Ni Ni Ni Ni", "substrate_atoms": 96, "positions_from_the_learned_potential_A": [[-4.96, 0.96, 7.34], [-6.62, 1.91, 8.99], [-4.96, 0.95, 10.64], [-6.62, 1.91, 13.93], [-4.96, 0.96, 15.59], [-6.62, 1.91, 17.25], [-4.96, 0.96, 20.49], [-6.62, 1.91, 22.15], [-4.96, 0.96, 23.81], [-6.56, 1.89, 27.07], [-4.93, 0.95, 28.78], [-6.65, 1.95, 30.36], [-6.62, 3.82, 7.34], [-8.27, 4.78, 8.99], [-6.62, 3.82, 10.64], [-8.27, 4.78, 13.93], [-6.62, 3.82, 15.59], [-8.27, 4.78, 17.25], [-6.62, 3.82, 20.49], [-8.27, 4.78, 22.15], [-6.62, 3.82, 23.81], [-8.23, 4.79, 26.99], [-6.57, 3.83, 28.66], [-8.28, 4.72, 30.24], [-1.65, 0.96, 7.34], [-3.31, 1.91, 8.99], [-1.65, 0.95, 10.64], [-3.31, 1.91, 13.93], [-1.66, 0.96, 15.59], [-3.31, 1.91, 17.25], [-1.66, 0.96, 20.49], [-3.31, 1.91, 22.15], [-1.66, 0.96, 23.81], [-3.33, 1.88, 27.07], [-1.67, 0.93, 28.69], [-3.2, 1.95, 30.47], [-3.31, 3.82, 7.34], [-4.96, 4.78, 8.99], [-3.31, 3.82, 10.64], [-4.96, 4.78, 13.93], [-3.31, 3.82, 15.59], [-4.96, 4.78, 17.25], [-3.31, 3.82, 20.49], [-4.96, 4.78, 22.15], [-3.31, 3.82, 23.81], [-4.94, 4.78, 27.01], [-3.32, 3.81, 28.68], [-4.92, 4.8, 30.38], [-4.96, 6.69, 7.34], [-4.96, -0.96, 8.99], [-4.96, 6.69, 10.64], [-4.96, -0.96, 13.93], [-4.96, 6.69, 15.59], [-4.96, -0.96, 17.25], [-4.96, 6.69, 20.49], [-4.96, -0.96, 22.15], [-4.96, 6.69, 23.81], [-4.95, -0.93, 27.08], [-4.94, 6.68, 28.68], [-4.95, -1.07, 30.43], [-6.62, -1.91, 7.34], [-8.27, -0.96, 8.99], [-6.62, -1.91, 10.64], [-8.27, -0.96, 13.93], [-6.62, -1.91, 15.59], [-8.27, -0.96, 17.25], [-6.62, -1.91, 20.49], [-8.27, -0.96, 22.15], [-6.62, -1.91, 23.81], [-8.28, -0.97, 27.02], [-6.62, -1.92, 28.67], [-8.28, -0.98, 30.33], [-8.27, 0.96, 7.34], [-1.65, 4.78, 8.99], [-8.27, 0.95, 10.64], [-1.66, 4.78, 13.93], [-8.27, 0.96, 15.59], [-1.66, 4.78, 17.25], [-8.27, 0.96, 20.49], [-1.66, 4.78, 22.15], [-8.27, 0.96, 23.81], [-1.65, 4.75, 27.0], [-8.24, 0.94, 28.66], [-1.63, 4.83, 30.18], [-1.65, 6.69, 7.34], [-3.31, 7.64, 8.99], [-1.65, 6.69, 10.64], [-3.31, 7.64, 13.93], [-1.66, 6.69, 15.59], [-3.31, 7.64, 17.25], [-1.66, 6.69, 20.49], [-3.31, 7.64, 22.15], [-1.66, 6.69, 23.81], [-3.34, 7.66, 26.98], [-1.68, 6.72, 28.59], [-3.28, 7.61, 30.33], [-6.85, 5.43, 43.06], [-1.75, 5.96, 42.96], [-2.84, 7.32, 42.7], [-6.82, 3.71, 42.54], [-8.63, 3.94, 42.24], [-6.92, 2.04, 41.76], [-2.26, 5.31, 41.29], [-6.61, 4.38, 40.77], [-1.87, 7.68, 40.33], [-7.39, 1.48, 40.05], [-8.43, 2.98, 39.79], [-1.98, 6.01, 39.57], [-3.79, 6.23, 39.28], [-8.1, 5.28, 38.82], [-5.66, 4.71, 38.33], [-1.74, 6.7, 37.85], [-7.49, 3.28, 37.4], [-8.59, 4.73, 37.11], [-3.56, 5.28, 36.86], [-7.58, 1.6, 36.64], [-1.12, 4.7, 36.37], [-3.27, 7.56, 35.83], [-9.07, 4.15, 35.42], [-7.35, 2.29, 34.95], [-2.64, 5.57, 34.49], [-3.74, 7.0, 34.01], [-6.93, 4.73, 33.86], [-8.77, 4.85, 33.66], [-2.3, 7.91, 33.39], [-8.8, 3.14, 33.11], [-4.25, 6.21, 32.44], [-8.5, 5.86, 32.17], [-2.99, 0.65, 43.06], [-6.16, -1.68, 42.96], [-7.26, -0.32, 42.7], [-4.62, 7.53, 42.54], [-4.77, -0.84, 42.24], [-4.71, 5.87, 41.76], [-8.33, 6.26, 41.29], [-2.74, -0.39, 40.77], [-6.28, 0.04, 40.33], [-5.18, 5.31, 40.05], [-6.23, 6.81, 39.79], [-6.39, -1.64, 39.57], [-8.2, -1.42, 39.28], [-4.24, 0.5, 38.82], [-1.8, -0.06, 38.33], [-6.16, -0.94, 37.85], [-5.29, 7.1, 37.38], [-4.73, -0.06, 37.08], [-7.98, -2.37, 36.87], [-5.38, 5.43, 36.6], [-7.18, 5.66, 36.35], [-7.64, -0.1, 35.92], [-5.16, -0.62, 35.35], [-5.15, 6.13, 34.88], [-7.0, -2.08, 34.49], [-8.12, -0.63, 34.2], [-3.07, -0.06, 33.81], [-4.89, 0.1, 33.56], [-6.71, 0.22, 33.42], [-4.87, -1.59, 32.86], [-0.39, 1.7, 32.56], [-4.74, 0.83, 31.85], [-9.06, 1.61, 43.06], [-3.95, 2.14, 42.96], [-5.05, 3.5, 42.7], [-0.76, 2.75, 42.54], [-2.56, 2.98, 42.24], [-0.85, 1.09, 41.76], [-4.47, 1.48, 41.29], [-8.81, 0.56, 40.77], [-4.08, 3.86, 40.33], [-1.32, 0.53, 40.05], [-2.36, 2.03, 39.79], [-4.19, 2.18, 39.57], [-5.99, 2.4, 39.28], [-2.03, 4.32, 38.82], [-7.86, 0.89, 38.33], [-3.95, 2.88, 37.85], [-1.43, 2.3, 37.38], [-2.52, 3.77, 37.11], [-5.75, 1.46, 36.85], [-1.52, 0.63, 36.61], [-3.33, 0.86, 36.33], [-5.46, 3.74, 35.87], [-3.01, 3.15, 35.44], [-1.3, 1.32, 34.89], [-4.81, 1.74, 34.39], [-5.96, 3.19, 34.13], [-0.87, 3.74, 34.01], [-2.72, 3.82, 33.74], [-4.52, 4.06, 33.45], [-2.79, 2.21, 32.85], [-6.52, 2.5, 32.56], [-2.28, 4.65, 32.24]], "relaxed_positions_A": [[-4.96, 0.96, 7.34], [-6.62, 1.91, 8.99], [-4.96, 0.95, 10.64], [-6.62, 1.91, 13.93], [-4.96, 0.96, 15.59], [-6.62, 1.91, 17.25], [-4.96, 0.96, 20.49], [-6.62, 1.91, 22.15], [-4.96, 0.96, 23.81], [-6.56, 1.87, 27.07], [-4.94, 0.93, 28.78], [-6.66, 1.94, 30.39], [-6.62, 3.82, 7.34], [-8.27, 4.78, 8.99], [-6.62, 3.82, 10.64], [-8.27, 4.78, 13.93], [-6.62, 3.82, 15.59], [-8.27, 4.78, 17.25], [-6.62, 3.82, 20.49], [-8.27, 4.78, 22.15], [-6.62, 3.82, 23.81], [-8.24, 4.77, 26.97], [-6.59, 3.83, 28.65], [-8.29, 4.73, 30.23], [-1.65, 0.96, 7.34], [-3.31, 1.91, 8.99], [-1.65, 0.95, 10.64], [-3.31, 1.91, 13.93], [-1.66, 0.96, 15.59], [-3.31, 1.91, 17.25], [-1.66, 0.96, 20.49], [-3.31, 1.91, 22.15], [-1.66, 0.96, 23.81], [-3.34, 1.86, 27.06], [-1.68, 0.91, 28.67], [-3.21, 1.94, 30.46], [-3.31, 3.82, 7.34], [-4.96, 4.78, 8.99], [-3.31, 3.82, 10.64], [-4.96, 4.78, 13.93], [-3.31, 3.82, 15.59], [-4.96, 4.78, 17.25], [-3.31, 3.82, 20.49], [-4.96, 4.78, 22.15], [-3.31, 3.82, 23.81], [-4.96, 4.77, 26.98], [-3.34, 3.79, 28.65], [-4.93, 4.78, 30.36], [-4.96, 6.69, 7.34], [-4.96, -0.96, 8.99], [-4.96, 6.69, 10.64], [-4.96, -0.96, 13.93], [-4.96, 6.69, 15.59], [-4.96, -0.96, 17.25], [-4.96, 6.69, 20.49], [-4.96, -0.96, 22.15], [-4.96, 6.69, 23.81], [-4.96, -0.93, 27.06], [-4.96, 6.66, 28.66], [-4.95, -1.09, 30.42], [-6.62, -1.91, 7.34], [-8.27, -0.96, 8.99], [-6.62, -1.91, 10.64], [-8.27, -0.96, 13.93], [-6.62, -1.91, 15.59], [-8.27, -0.96, 17.25], [-6.62, -1.91, 20.49], [-8.27, -0.96, 22.15], [-6.62, -1.91, 23.81], [-8.29, -0.98, 27.01], [-6.62, -1.93, 28.65], [-8.3, -1.0, 30.32], [-8.27, 0.96, 7.34], [-1.65, 4.78, 8.99], [-8.27, 0.95, 10.64], [-1.66, 4.78, 13.93], [-8.27, 0.96, 15.59], [-1.66, 4.78, 17.25], [-8.27, 0.96, 20.49], [-1.66, 4.78, 22.15], [-8.27, 0.96, 23.81], [-1.65, 4.74, 26.99], [-8.26, 0.93, 28.66], [-1.66, 4.81, 30.19], [-1.65, 6.69, 7.34], [-3.31, 7.64, 8.99], [-1.65, 6.69, 10.64], [-3.31, 7.64, 13.93], [-1.66, 6.69, 15.59], [-3.31, 7.64, 17.25], [-1.66, 6.69, 20.49], [-3.31, 7.64, 22.15], [-1.66, 6.69, 23.81], [-3.35, 7.64, 26.96], [-1.68, 6.71, 28.58], [-3.3, 7.58, 30.34], [-6.84, 5.44, 43.09], [-1.74, 5.97, 42.99], [-2.83, 7.33, 42.73], [-6.81, 3.72, 42.57], [-8.62, 3.95, 42.27], [-6.91, 2.05, 41.79], [-2.25, 5.31, 41.32], [-6.6, 4.39, 40.79], [-1.86, 7.69, 40.36], [-7.38, 1.49, 40.08], [-8.42, 2.99, 39.82], [-1.97, 6.01, 39.6], [-3.78, 6.23, 39.3], [-8.09, 5.29, 38.85], [-5.65, 4.72, 38.36], [-1.73, 6.71, 37.88], [-7.48, 3.29, 37.4], [-8.58, 4.74, 37.13], [-3.56, 5.29, 36.89], [-7.57, 1.61, 36.67], [-1.12, 4.71, 36.39], [-3.26, 7.57, 35.87], [-9.07, 4.15, 35.44], [-7.34, 2.31, 34.97], [-2.65, 5.56, 34.49], [-3.73, 7.02, 34.07], [-6.92, 4.73, 33.9], [-8.76, 4.85, 33.69], [-2.29, 7.95, 33.47], [-8.81, 3.16, 33.13], [-4.17, 6.29, 32.47], [-8.51, 5.78, 32.18], [-2.98, 0.66, 43.09], [-6.15, -1.67, 42.99], [-7.25, -0.31, 42.73], [-4.61, 7.54, 42.57], [-4.76, -0.83, 42.27], [-4.7, 5.88, 41.79], [-8.32, 6.27, 41.32], [-2.74, -0.39, 40.79], [-6.27, 0.05, 40.36], [-5.17, 5.31, 40.08], [-6.22, 6.82, 39.82], [-6.38, -1.63, 39.6], [-8.19, -1.41, 39.3], [-4.23, 0.51, 38.85], [-1.79, -0.05, 38.36], [-6.15, -0.93, 37.88], [-5.28, 7.1, 37.38], [-4.72, -0.05, 37.11], [-7.98, -2.37, 36.89], [-5.37, 5.43, 36.63], [-7.18, 5.67, 36.36], [-7.64, -0.08, 35.95], [-5.16, -0.6, 35.36], [-5.15, 6.15, 34.9], [-7.0, -2.07, 34.49], [-8.11, -0.62, 34.22], [-3.07, -0.05, 33.83], [-4.87, 0.1, 33.56], [-6.69, 0.26, 33.49], [-4.88, -1.58, 32.89], [-0.31, 1.73, 32.56], [-4.77, 0.83, 31.8], [-9.05, 1.62, 43.09], [-3.94, 2.15, 42.99], [-5.04, 3.51, 42.73], [-0.75, 2.76, 42.57], [-2.55, 2.99, 42.27], [-0.84, 1.1, 41.79], [-4.46, 1.49, 41.32], [-8.8, 0.57, 40.79], [-4.07, 3.87, 40.36], [-1.31, 0.54, 40.08], [-2.35, 2.04, 39.82], [-4.18, 2.19, 39.6], [-5.98, 2.41, 39.3], [-2.02, 4.33, 38.85], [-7.85, 0.9, 38.36], [-3.94, 2.89, 37.88], [-1.43, 2.32, 37.39], [-2.52, 3.78, 37.14], [-5.75, 1.46, 36.87], [-1.52, 0.63, 36.64], [-3.33, 0.87, 36.35], [-5.45, 3.75, 35.89], [-3.01, 3.16, 35.45], [-1.3, 1.34, 34.92], [-4.8, 1.75, 34.37], [-5.94, 3.2, 34.14], [-0.87, 3.74, 34.03], [-2.71, 3.81, 33.76], [-4.5, 4.1, 33.48], [-2.76, 2.23, 32.84], [-6.51, 2.51, 32.57], [-2.27, 4.65, 32.25]], "largest_force_eV_per_A": 0.027}, "run_times": ["structure search with the learned potential PET-MAD and D3 (192 atoms): 412 s on 16 vCPUs (AMD EPYC).", "r²SCAN+rVV10 potentials and edges of a bulk crystal in our DFT code (6 atoms): 5 s on 16 vCPUs (AMD EPYC).", "HSE06 band edges of a bulk crystal in our DFT code (6 atoms): 9 s on 16 vCPUs (AMD EPYC).", "r²SCAN+rVV10 relaxation of a slab in our DFT code, 7 runs (96 to 192 atoms): 113 to 1,423 s each on 16 vCPUs (Intel Xeon).", "r²SCAN+rVV10 single point of a slab in our DFT code, 3 runs (192 atoms): 479 to 562 s each on 60 vCPUs (AMD EPYC, Intel Xeon).", "r²SCAN+rVV10 single point of a slab in our DFT code, 4 runs (96 atoms): 168 to 252 s each on 16 vCPUs (Intel Xeon)."]}